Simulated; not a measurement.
{"formula": "Ba2Zr6BBr17", "space_group": "I4/m", "property": "orbital make-up of the electronic states", "method": {"name": "r²SCAN+rVV10, with Löwdin's projections of the states", "program": "our DFT code", "known_error": "In our tests on 61 crystals, our DFT code and VASP agreed within 0.05 eV on a centre and 1 point on a share nine times in ten, but another choice of orbitals often changes a share by 10 to 60% of itself, and typically moves a centre by 0.1 eV, or by 0.3 for an early metal's d and 0.7 for a metal's p."}, "notes": ["Our DFT code projects the states on free atoms' orbitals, made orthogonal by Löwdin's method, and our own script averages over energy, so counts and shares are approximate.", "A shell's centre is the mean energy of the middle 80% of its filled states, over all its element's atoms, and its marks are the means around their 10% and 90% points. Its count includes its share of the bonds, so a formally empty shell has one too.", "Energies are from the valence-band top, and states are counted down to −17 eV. A shell may have gaps between its marks, so its centre is a mean and needn't be a level. Weight in a distant band can pull a mark far out, and the centre too.", "The shares of the highest filled and the lowest empty state are means over any states that are degenerate with them. Those within 0.3 eV can differ, since a flatter band nearby can outweigh that state.", "The rest of the states lies in shells that aren't named, such as most elements' outer s, or in no orbital, as between the atoms. Most metals' empty p shells aren't projected on, so their neighbours' counts and shares take in part of that weight.", "The empty d shell of Ba is projected on for the shares, and not for the counts.", "The d shell of Ba is wide enough to take in part of the neighbours' states, so its weight in the filled states can be too high.", "These states are calculated without spin–orbit coupling, which would split Ba 5p and Br 4p.", "The remaining notes are on the crystal's structure and ground state.", "The gap of a halide in r²SCAN+rVV10 is typically 25 to 35% too narrow, by our tests."], "values": {"filled_shells": {"Ba 5p": {"electrons_per_atom": 6.0, "centre_eV": -13.84, "lower_mark_eV": -14.2, "upper_mark_eV": -13.6}, "Zr 4d": {"electrons_per_atom": 2.9, "centre_eV": null, "lower_mark_eV": null, "upper_mark_eV": -0.1}, "B 2p": {"electrons_per_atom": 2.6, "centre_eV": -1.94, "lower_mark_eV": -3.7, "upper_mark_eV": -1.7}, "Br 4p": {"electrons_per_atom": 5.4, "centre_eV": -3.71, "lower_mark_eV": -5.1, "upper_mark_eV": -2.4}}, "shares_within_0.3_eV_of_the_valence_band_top_percent": {"Zr 4d": 87, "Br 4p": 10, "Ba 5d": 1, "the rest": 2}, "shares_within_0.3_eV_of_the_conduction_band_bottom_percent": {"Zr 4d": 71, "Br 4p": 20, "Ba 5d": 3, "the rest": 6}, "shares_of_the_highest_filled_state_percent": {"Zr 4d": 83, "Br 4p": 14, "the rest": 3}, "shares_of_the_lowest_empty_state_percent": {"Zr 4d": 71, "Br 4p": 18, "Ba 5d": 5, "the rest": 5}}, "structure": {"cell": {"a": 11.995, "c": 10.345}, "sites": [["Ba", "4d", 0, 0.5, 0.25], ["Zr", "4e", 0, 0, 0.2267], ["Zr", "8h", 0.0696, 0.1811, 0], ["B", "2a", 0, 0, 0], ["Br", "2b", 0, 0, 0.5], ["Br", "8h", 0.1449, 0.4074, 0], ["Br", "8h", 0.1274, 0.712, 0], ["Br", "16i", 0.0839, 0.2075, 0.257]], "relaxed_in": "r²SCAN+rVV10", "starting_structure": "a guess, made by putting other elements into another crystal's structure, and relaxing or resizing it with learned potentials"}, "ground_state": {"method": "r²SCAN+rVV10", "program": "our DFT code", "energy_above_hull_meV_per_atom": 0, "magnetic_order": "none"}, "notes_on_the_results": {"notes": ["Part of Zr 4d lies far down, among the s bands, which pull its lower mark down to −8.2 eV, and can pull its centre too, which comes out at −2.73 eV, so neither is given as a value.", "The highest energy at which Ba 5p holds most of the states is −13.56 eV, and the next band begins 6.70 eV above that."]}, "run_times": {"this_property": ["Our DFT code, r²SCAN+rVV10 single point with density of states, 2 runs (26 atoms, 4×4×4 k-mesh, 7×7×7 k-mesh for the density of states): 92 s to 2.0 min each on 16 vCPUs (Intel Xeon).", "Of these, the runs added for the analysis of the shells (methods run: r²SCAN+rVV10) used 25 vCPU-minutes.", "Of these, the runs added for the analysis of the band edges (methods run: r²SCAN+rVV10) used 32 vCPU-minutes.", "A calculation may also rest on runs that weren't added for it."]}}